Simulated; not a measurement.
{"formula": "GdO2", "space_group": "C2/m", "property": "altermagnetism and spin splitting", "method": {"name": "r²SCAN", "program": "dft", "known_error": "Its classing of a given order agreed with a second analysis for all 137 antiferromagnets in our tests, so it is as sure as the calculated order and structure."}, "notes": ["The remaining notes are on the crystal's structure and ground state.", "The gap in r²SCAN is typically 20 to 30% too narrow, by our tests.", "r²SCAN can choose the wrong magnetic order, or give one to a crystal that really has none."], "structure": {"cell": {"a": 6.587, "b": 3.901, "c": 6.342, "beta": 97.87}, "sites": [["Gd", "4i", 0.1968, 0, 0.2301], ["O", "4i", 0.1508, 0, 0.8576], ["O", "4i", 0.4182, 0, 0.5698]], "relaxed_in": "r²SCAN", "starting_structure": "a guess, made by putting other elements into another crystal's structure, and relaxing or resizing it with learned potentials"}, "values": {"is_altermagnet": false, "largest_spin_moment_within_a_sphere_μB": 6.85}, "ground_state": {"method": "r²SCAN", "program": "dft", "energy_above_hull_meV_per_atom": 0, "magnetic_order": "antiferromagnetic"}, "notes_on_the_results": {"notes": ["In the calculated order, spins are opposed in all of the Gd–Gd pairs at 3.63 Å and in all at 3.66 Å. The real crystal's pattern can be another.", "It isn't an altermagnet, since an inversion takes one spin's atoms to the other's, which makes the two spins' bands the same at every k-point. None of the orders that were searched is one."]}}